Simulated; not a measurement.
{"material": "Fddd Sc₂Te₃(001) on P6₃mc CuI(11-20)", "family": "junctions of semiconductors and insulators", "design": {"substrate": "CuI P6_3mc", "film": "Sc2Te3", "fit": 1}, "method": "One abrupt interface between two stoichiometric slabs in vacuum, at 0 K, with the film strained to the substrate. Indices are on the axes of each space group's standard setting. Each crystal was relaxed beforehand in r²SCAN+rVV10 in VASP. The learned potential PET-MAD ranked its faces and endings, and with D3 chose the arrangement, and but for magnetic metals and some other magnets set the film's thinning and inner displacements and each slab's far face, which DFT holds as they are. r²SCAN+rVV10 in our DFT code (PAW, 480 eV, dipole correction) relaxed up to 6 Å on each side of the interface, and the same atoms of each slab alone, for up to three pairs of endings. The values are those of the pair with the highest work of separation less the cost of its two cuts, which is the potential's less what the bare slabs gain in DFT. Band edges are those of the unstrained bulk crystals in HSE06, plus any spin–orbit shift from r²SCAN in VASP, lined up by the atoms' potentials in each slab's middle, and followed to the interface along any field there.", "check_against_measurements": {"summary": "The valence offsets were compared with published measurements on 103 pairs, whatever face was measured, and the conduction offsets on 40, many of them derived from measured gaps. They were 0.91 and 0.93 eV off (root mean square). Half of the valence offsets were within 0.38 eV, but 19 missed by over 1 eV, and the worst by 3.9 eV. Sorted afterwards, those with a face that is said to be made neutral by a partly filled plane, or with a warning of a field, did no better than predicting no change, and those with a gap of over 6 eV were about 1.2 eV off. The work and the dipole are unchecked. About a fifth of the library was added after this comparison: most of its magnets, ordered alloys and semimetals, every crystal of over 24 atoms, and those with Pr, Nd or a noble gas.", "properties": {"valence offset": {"bar": "missed, with a mean error in a change of 0.92 eV, against a bar of 0.35 and 1.76 for predicting no change", "least_change_taken_as_resolved": "0.95 eV"}, "conduction offset": {"bar": "missed, with a mean error in a change of 0.70 eV, against a bar of 0.35 and 1.42 for predicting no change", "least_change_taken_as_resolved": "0.95 eV"}}}, "warnings": ["Nothing tests how far the two crystals would react in time, or whether this interface could be grown. Other faces, endings or oxygen contents can give very different values."], "caution": "Some of these results are doubtful; see the notes after them.", "substrate": {"formula": "CuI", "space_group": "P6_3mc", "lattice_lengths_A": [4.216, 4.216, 6.964], "face": "(11-20)", "cells_in_the_ending": 1, "outer_planes_before_relaxing": "Cu₂I₂, Cu₂I₂ at 2.1 Å", "on_the_relaxed_bare_face": "each element's outermost atom lies at a depth of 0.0 Å for I and 1.3 Å for Cu", "hse06_gap_eV": 2.59, "r2scan_rvv10_gap_without_spin_orbit_coupling_eV": 1.72, "spin_orbit_coupling_included": true, "bare_ionisation_energy_eV": 5.42, "bare_electron_affinity_eV": 2.82}, "film": {"formula": "Sc2Te3", "space_group": "Fddd", "lattice_lengths_A": [8.261, 11.688, 24.725], "face": "(001)", "cells_in_the_ending": 1, "outer_planes_before_relaxing": "ScTe₂, Sc₂Te₂ at 2.1 Å", "on_the_relaxed_bare_face": "each element's outermost atom lies at a depth of 0.0 Å for Te and 0.5 Å for Sc", "note": "The lattice lengths are the unstrained crystal's, and the bare levels the strained film's.", "hse06_gap_eV": 0.33, "r2scan_rvv10_gap_without_spin_orbit_coupling_eV": 0.25, "spin_orbit_coupling_included": true, "bare_ionisation_energy_eV": 4.8, "bare_electron_affinity_eV": 4.47}, "fit": "3 cells of Sc₂Te₃(001) on 3 of CuI(11-20), with [110] along [1-100], in 152.6 Å² and 228 atoms; the film is strained by +3.2% and +2.0% in the plane and −1.0% along its normal", "values": {"valence_offset_eV": 0.92, "conduction_offset_eV": -1.34, "work_of_separation_J_per_m2": 0.32, "shortest_distance_across_A": 2.53, "interface_dipole_eV": 0.3, "alignment": "straddling (type I), with the lower conduction edge in Sc₂Te₃ and the higher valence edge in Sc₂Te₃"}, "standard_errors": {}, "definitions": {"valence_offset_eV": "The film's valence edge less the substrate's.", "conduction_offset_eV": "The film's conduction edge less the substrate's.", "work_of_separation_J_per_m2": "The energy to part the interface into two relaxed slabs, with the film still strained.", "shortest_distance_across_A": "The shortest distance between an atom of the substrate and one of the film.", "interface_dipole_eV": "How far joining raises the film's levels against the substrate's, from where a common vacuum level puts them."}, "search": ["the learned potential PET-MAD, with D3's dispersion, relaxed 32 placings, and has a work of separation of 0.31 J/m² for this one", "CuI ends, before relaxing and in one cell of its face, in Cu₂I₂, Cu₂I₂ at 2.1 Å", "Sc₂Te₃ ends, before relaxing and in one cell of its face, in ScTe₂, Sc₂Te₂ at 2.1 Å"], "other_endings": [], "bonding": "shortest distance across 2.53 Å (Te–Cu, the film's atom first); contacts within 1.17 times their covalent radii and 0.7 Å of both atoms' shortest: Te–Cu 2.6 per nm² at 2.53–2.56 Å, Sc–Cu 0.7 per nm² at 2.86 Å, Sc–I 2.6 per nm² at 3.11–3.24 Å", "structure": {"cell_A": [[0.0, 7.302, 0.0], [-20.892, 0.0, 0.0], [0.0, 0.0, 56.0]], "symbols": "Cu Cu I I Cu Cu I I Cu Cu I I Cu Cu I I Cu Cu I I Cu Cu I I Cu Cu I I Cu Cu I I Cu Cu I I Cu Cu I I Cu Cu I I Cu Cu I I Cu Cu I I Cu Cu I I Cu Cu I I Cu Cu I I Cu Cu I I Cu Cu I I Cu Cu I I Cu Cu I I Cu Cu I I Cu Cu I I Cu Cu I I Cu Cu I I Cu Cu I I Cu Cu I I Cu Cu I I Te Te Sc Sc Te Te Sc Sc Te Te Te Te Sc Sc Te Te Sc Sc Te Te Te Te Sc Sc Te Te Sc Sc Te Te Te Te Sc Sc Te Te Sc Sc Te Te Te Te Sc Sc Te Te Sc Sc Te Te Te Te Sc Sc Te Te Sc Sc Te Te Te Te Sc Sc Te Te Sc Sc Te Te Te Te Sc Sc Te Te Sc Sc Te Te Te Te Sc Sc Te Te Sc Sc Te Te Te Te Sc Sc Te Te Sc Sc Te Te Te Te Sc Sc Te Te Sc Sc Te Te Te Te Sc Sc Te Te Sc Sc Te Te", "substrate_atoms": 108, "positions_from_the_learned_potential_A": [[-13.95, 4.19, 8.4], [-10.47, 3.12, 8.38], [-9.13, 4.86, 7.13], [-12.62, 2.45, 7.12], [-13.83, 1.65, 9.18], [-10.35, 5.67, 9.18], [-9.34, 1.03, 9.34], [-12.82, 6.29, 9.34], [-13.83, 4.87, 11.2], [-10.35, 2.44, 11.2], [-9.45, 4.84, 11.45], [-12.93, 2.47, 11.46], [-13.93, 1.22, 13.49], [-10.44, 6.09, 13.49], [-9.55, 1.22, 13.49], [-13.03, 6.09, 13.49], [-13.93, 4.87, 15.59], [-10.44, 2.43, 15.59], [-9.55, 4.87, 15.59], [-13.03, 2.43, 15.59], [-13.93, 1.22, 17.7], [-10.44, 6.09, 17.7], [-9.55, 1.22, 17.7], [-13.03, 6.09, 17.7], [-13.89, 5.01, 20.01], [-10.39, 2.32, 19.92], [-9.45, 4.75, 19.7], [-12.99, 2.59, 19.65], [-14.09, 1.95, 21.89], [-10.41, 5.71, 21.95], [-9.34, 0.87, 21.79], [-12.86, 6.58, 21.76], [-14.15, 4.54, 22.59], [-10.47, 3.15, 22.25], [-9.15, 4.54, 23.89], [-12.6, 2.9, 23.68], [-6.98, 4.19, 8.4], [-3.51, 3.12, 8.38], [-2.16, 4.86, 7.13], [-5.65, 2.45, 7.12], [-6.86, 1.65, 9.18], [-3.38, 5.67, 9.18], [-2.38, 1.03, 9.34], [-5.86, 6.29, 9.34], [-6.86, 4.87, 11.2], [-3.38, 2.44, 11.2], [-2.48, 4.84, 11.45], [-5.96, 2.47, 11.46], [-6.96, 1.22, 13.49], [-3.48, 6.09, 13.49], [-2.58, 1.22, 13.49], [-6.06, 6.09, 13.49], [-6.96, 4.87, 15.59], [-3.48, 2.43, 15.59], [-2.58, 4.87, 15.59], [-6.06, 2.43, 15.59], [-6.96, 1.22, 17.7], [-3.48, 6.09, 17.7], [-2.58, 1.22, 17.7], [-6.06, 6.09, 17.7], [-6.85, 4.73, 19.78], [-3.39, 2.41, 19.85], [-2.52, 4.86, 19.8], [-5.98, 2.27, 19.84], [-6.78, 0.78, 21.79], [-3.33, 6.09, 21.93], [-2.52, 1.24, 22.01], [-5.87, 5.64, 22.0], [-6.59, 4.16, 24.12], [-3.37, 2.36, 24.22], [-2.54, 4.89, 24.16], [-5.96, 1.61, 24.08], [-0.02, 4.19, 8.4], [-17.44, 3.12, 8.38], [-16.09, 4.86, 7.13], [-19.58, 2.45, 7.12], [-20.79, 1.65, 9.18], [-17.31, 5.67, 9.18], [-16.3, 1.03, 9.34], [-19.79, 6.29, 9.34], [-20.79, 4.87, 11.2], [-17.31, 2.44, 11.2], [-16.41, 4.84, 11.45], [-19.89, 2.47, 11.46], [-20.89, 1.22, 13.49], [-17.41, 6.09, 13.49], [-16.51, 1.22, 13.49], [-19.99, 6.09, 13.49], [-20.89, 4.87, 15.59], [-17.41, 2.43, 15.59], [-16.51, 4.87, 15.59], [-19.99, 2.43, 15.59], [-20.89, 1.22, 17.7], [-17.41, 6.09, 17.7], [-16.51, 1.22, 17.7], [-19.99, 6.09, 17.7], [-20.83, 4.93, 19.87], [-17.4, 2.53, 19.76], [-16.5, 5.02, 19.84], [-19.99, 2.47, 19.83], [-20.82, 1.4, 22.06], [-17.42, 6.55, 21.74], [-16.6, 1.7, 22.11], [-19.97, 6.21, 21.97], [-20.77, 5.1, 24.2], [-17.43, 3.18, 24.26], [-16.2, 5.52, 23.8], [-19.97, 2.59, 24.2], [-16.72, 0.06, 48.88], [-19.98, 2.85, 48.87], [-18.35, 5.11, 48.36], [-0.95, 3.89, 46.88], [-20.17, 6.36, 46.68], [-16.54, 3.85, 46.68], [-18.35, 1.45, 46.88], [-18.35, 5.1, 44.7], [-20.03, 2.7, 44.79], [-16.68, 0.21, 44.79], [-16.66, 3.87, 42.71], [-20.05, 6.33, 42.71], [-18.36, 1.45, 42.7], [-18.36, 5.1, 40.68], [-16.63, 0.24, 40.69], [-20.08, 2.66, 40.69], [-14.87, 2.66, 40.7], [-18.35, 1.45, 38.67], [-20.1, 6.36, 38.67], [-16.61, 3.84, 38.67], [-20.09, 2.63, 36.59], [-16.62, 0.28, 36.59], [-0.94, 0.23, 36.58], [-18.35, 1.45, 34.56], [-16.59, 3.87, 34.57], [-20.11, 6.33, 34.57], [-14.88, 6.32, 34.58], [-14.87, 2.67, 32.56], [-16.57, 0.25, 32.55], [-20.14, 2.66, 32.55], [-20.15, 6.27, 30.48], [-16.58, 3.8, 30.52], [-14.9, 6.19, 30.52], [-0.91, 0.19, 28.39], [-20.11, 2.6, 28.48], [-16.7, 0.05, 28.52], [-18.41, 4.96, 28.5], [-0.92, 3.82, 26.54], [-16.68, 3.53, 26.69], [-20.06, 6.2, 26.39], [-9.76, 2.49, 48.88], [-13.02, 5.28, 48.87], [-11.39, 0.24, 48.36], [-14.87, 6.32, 46.88], [-13.21, 1.49, 46.68], [-9.57, 6.28, 46.68], [-11.39, 3.89, 46.88], [-11.39, 0.23, 44.7], [-13.06, 5.13, 44.79], [-9.71, 2.64, 44.79], [-9.69, 6.3, 42.71], [-13.09, 1.46, 42.71], [-11.39, 3.88, 42.7], [-11.39, 0.23, 40.68], [-9.67, 2.67, 40.69], [-13.11, 5.09, 40.69], [-7.91, 5.1, 40.7], [-11.39, 3.88, 38.67], [-13.14, 1.49, 38.67], [-9.64, 6.28, 38.67], [-13.13, 5.06, 36.59], [-9.65, 2.71, 36.59], [-14.87, 2.67, 36.58], [-11.39, 3.88, 34.56], [-9.63, 6.31, 34.57], [-13.15, 1.46, 34.57], [-7.91, 1.45, 34.58], [-7.91, 5.1, 32.56], [-9.61, 2.68, 32.55], [-13.17, 5.09, 32.55], [-13.16, 1.29, 30.58], [-9.61, 6.49, 30.57], [-7.88, 1.6, 30.5], [-14.81, 2.44, 28.53], [-13.13, 4.94, 28.49], [-9.64, 2.85, 28.47], [-11.39, 0.25, 28.46], [-15.04, 6.0, 26.73], [-9.45, 6.86, 26.5], [-13.38, 0.97, 26.53], [-2.8, 4.92, 48.88], [-6.05, 0.41, 48.87], [-4.43, 2.67, 48.36], [-7.91, 1.45, 46.88], [-6.24, 3.92, 46.68], [-2.61, 1.41, 46.68], [-4.43, 6.32, 46.88], [-4.42, 2.67, 44.7], [-6.1, 0.26, 44.79], [-2.75, 5.07, 44.79], [-2.73, 1.44, 42.71], [-6.13, 3.9, 42.71], [-4.43, 6.31, 42.7], [-4.43, 2.66, 40.68], [-2.7, 5.11, 40.69], [-6.15, 0.22, 40.69], [-0.94, 0.23, 40.7], [-4.42, 6.32, 38.67], [-6.17, 3.93, 38.67], [-2.68, 1.41, 38.67], [-6.16, 0.19, 36.59], [-2.69, 5.14, 36.59], [-7.9, 5.1, 36.58], [-4.43, 6.32, 34.56], [-2.66, 1.44, 34.57], [-6.18, 3.89, 34.57], [-0.95, 3.88, 34.58], [-0.94, 0.23, 32.56], [-2.64, 5.11, 32.55], [-6.21, 0.22, 32.55], [-6.2, 4.0, 30.5], [-2.61, 1.46, 30.46], [-0.94, 3.87, 30.5], [-7.99, 5.34, 28.49], [-6.09, 0.43, 28.5], [-2.62, 5.11, 28.44], [-4.38, 2.78, 28.5], [-7.71, 1.8, 26.67], [-2.66, 1.49, 26.49], [-6.09, 4.26, 26.63]], "relaxed_positions_A": [[-13.95, 4.19, 8.4], [-10.47, 3.12, 8.38], [-9.13, 4.86, 7.13], [-12.62, 2.45, 7.12], [-13.83, 1.65, 9.18], [-10.35, 5.67, 9.18], [-9.34, 1.03, 9.34], [-12.82, 6.29, 9.34], [-13.83, 4.87, 11.2], [-10.35, 2.44, 11.2], [-9.45, 4.84, 11.45], [-12.93, 2.47, 11.46], [-13.93, 1.22, 13.49], [-10.44, 6.09, 13.49], [-9.55, 1.22, 13.49], [-13.03, 6.09, 13.49], [-13.93, 4.87, 15.59], [-10.44, 2.43, 15.59], [-9.55, 4.87, 15.59], [-13.03, 2.43, 15.59], [-13.93, 1.22, 17.7], [-10.44, 6.09, 17.7], [-9.55, 1.22, 17.7], [-13.03, 6.09, 17.7], [-13.9, 5.01, 20.0], [-10.39, 2.33, 19.91], [-9.45, 4.75, 19.69], [-12.99, 2.59, 19.65], [-14.1, 1.92, 21.88], [-10.38, 5.68, 21.94], [-9.35, 0.86, 21.79], [-12.84, 6.57, 21.75], [-14.2, 4.56, 22.57], [-10.5, 3.11, 22.29], [-9.15, 4.5, 23.89], [-12.65, 2.92, 23.67], [-6.98, 4.19, 8.4], [-3.51, 3.12, 8.38], [-2.16, 4.86, 7.13], [-5.65, 2.45, 7.12], [-6.86, 1.65, 9.18], [-3.38, 5.67, 9.18], [-2.38, 1.03, 9.34], [-5.86, 6.29, 9.34], [-6.86, 4.87, 11.2], [-3.38, 2.44, 11.2], [-2.48, 4.84, 11.45], [-5.96, 2.47, 11.46], [-6.96, 1.22, 13.49], [-3.48, 6.09, 13.49], [-2.58, 1.22, 13.49], [-6.06, 6.09, 13.49], [-6.96, 4.87, 15.59], [-3.48, 2.43, 15.59], [-2.58, 4.87, 15.59], [-6.06, 2.43, 15.59], [-6.96, 1.22, 17.7], [-3.48, 6.09, 17.7], [-2.58, 1.22, 17.7], [-6.06, 6.09, 17.7], [-6.85, 4.73, 19.78], [-3.39, 2.42, 19.86], [-2.52, 4.87, 19.8], [-5.97, 2.26, 19.84], [-6.79, 0.77, 21.78], [-3.34, 6.12, 21.9], [-2.53, 1.25, 22.01], [-5.87, 5.63, 22.0], [-6.6, 4.14, 24.12], [-3.35, 2.41, 24.24], [-2.56, 4.93, 24.15], [-5.96, 1.59, 24.08], [-0.02, 4.19, 8.4], [-17.44, 3.12, 8.38], [-16.09, 4.86, 7.13], [-19.58, 2.45, 7.12], [-20.79, 1.65, 9.18], [-17.31, 5.67, 9.18], [-16.3, 1.03, 9.34], [-19.79, 6.29, 9.34], [-20.79, 4.87, 11.2], [-17.31, 2.44, 11.2], [-16.41, 4.84, 11.45], [-19.89, 2.47, 11.46], [-20.89, 1.22, 13.49], [-17.41, 6.09, 13.49], [-16.51, 1.22, 13.49], [-19.99, 6.09, 13.49], [-20.89, 4.87, 15.59], [-17.41, 2.43, 15.59], [-16.51, 4.87, 15.59], [-19.99, 2.43, 15.59], [-20.89, 1.22, 17.7], [-17.41, 6.09, 17.7], [-16.51, 1.22, 17.7], [-19.99, 6.09, 17.7], [-20.82, 4.93, 19.88], [-17.4, 2.55, 19.76], [-16.5, 5.03, 19.84], [-19.99, 2.47, 19.82], [-20.83, 1.39, 22.05], [-17.43, 6.58, 21.73], [-16.61, 1.72, 22.1], [-19.97, 6.22, 21.98], [-20.78, 5.09, 24.21], [-17.43, 3.17, 24.27], [-16.22, 5.55, 23.8], [-19.98, 2.58, 24.19], [-16.72, 0.05, 48.9], [-19.98, 2.84, 48.89], [-18.35, 5.1, 48.37], [-0.94, 3.88, 46.89], [-20.17, 6.35, 46.69], [-16.53, 3.84, 46.69], [-18.35, 1.45, 46.9], [-18.35, 5.1, 44.72], [-20.03, 2.69, 44.8], [-16.67, 0.2, 44.8], [-16.65, 3.87, 42.72], [-20.05, 6.32, 42.72], [-18.35, 1.44, 42.71], [-18.35, 5.09, 40.69], [-16.63, 0.24, 40.7], [-20.07, 2.65, 40.7], [-14.87, 2.66, 40.71], [-18.35, 1.44, 38.68], [-20.1, 6.36, 38.68], [-16.6, 3.84, 38.68], [-20.09, 2.62, 36.6], [-16.61, 0.27, 36.6], [-0.94, 0.23, 36.6], [-18.35, 1.44, 34.57], [-16.59, 3.87, 34.58], [-20.11, 6.32, 34.58], [-14.87, 6.31, 34.59], [-14.87, 2.66, 32.57], [-16.57, 0.24, 32.56], [-20.14, 2.65, 32.56], [-20.14, 6.26, 30.48], [-16.58, 3.79, 30.53], [-14.9, 6.19, 30.54], [-0.91, 0.18, 28.42], [-20.11, 2.59, 28.48], [-16.7, 0.04, 28.53], [-18.4, 4.94, 28.5], [-0.94, 3.81, 26.55], [-16.67, 3.52, 26.68], [-20.07, 6.18, 26.41], [-9.76, 2.49, 48.9], [-13.02, 5.28, 48.89], [-11.39, 0.24, 48.37], [-14.87, 6.32, 46.89], [-13.21, 1.49, 46.69], [-9.57, 6.28, 46.69], [-11.39, 3.88, 46.9], [-11.39, 0.23, 44.72], [-13.06, 5.13, 44.8], [-9.71, 2.64, 44.8], [-9.69, 6.3, 42.72], [-13.09, 1.46, 42.72], [-11.39, 3.88, 42.71], [-11.39, 0.23, 40.69], [-9.66, 2.67, 40.7], [-13.11, 5.08, 40.7], [-7.9, 5.09, 40.71], [-11.38, 3.88, 38.68], [-13.13, 1.49, 38.68], [-9.64, 6.27, 38.68], [-13.12, 5.06, 36.6], [-9.65, 2.7, 36.6], [-14.87, 2.66, 36.6], [-11.39, 3.88, 34.57], [-9.63, 6.3, 34.58], [-13.14, 1.45, 34.58], [-7.91, 1.44, 34.59], [-7.9, 5.1, 32.57], [-9.6, 2.68, 32.56], [-13.17, 5.09, 32.56], [-13.16, 1.28, 30.59], [-9.61, 6.49, 30.56], [-7.88, 1.58, 30.51], [-14.81, 2.44, 28.55], [-13.13, 4.92, 28.49], [-9.64, 2.86, 28.47], [-11.38, 0.26, 28.47], [-15.03, 5.99, 26.71], [-9.45, 6.86, 26.5], [-13.38, 0.96, 26.53], [-2.79, 4.92, 48.9], [-6.05, 0.41, 48.89], [-4.42, 2.67, 48.37], [-7.91, 1.45, 46.89], [-6.24, 3.92, 46.69], [-2.61, 1.41, 46.69], [-4.42, 6.32, 46.9], [-4.42, 2.66, 44.72], [-6.1, 0.26, 44.8], [-2.74, 5.07, 44.8], [-2.73, 1.43, 42.72], [-6.12, 3.89, 42.72], [-4.42, 6.31, 42.71], [-4.43, 2.66, 40.69], [-2.7, 5.1, 40.7], [-6.14, 0.22, 40.7], [-0.94, 0.23, 40.71], [-4.42, 6.31, 38.68], [-6.17, 3.92, 38.68], [-2.68, 1.4, 38.68], [-6.16, 0.19, 36.6], [-2.68, 5.14, 36.6], [-7.9, 5.1, 36.6], [-4.42, 6.31, 34.57], [-2.66, 1.43, 34.58], [-6.18, 3.89, 34.58], [-0.94, 3.88, 34.59], [-0.94, 0.23, 32.57], [-2.64, 5.11, 32.56], [-6.21, 0.22, 32.56], [-6.21, 3.99, 30.49], [-2.61, 1.45, 30.47], [-0.94, 3.86, 30.51], [-7.98, 5.33, 28.49], [-6.09, 0.42, 28.51], [-2.63, 5.11, 28.46], [-4.38, 2.78, 28.5], [-7.71, 1.79, 26.66], [-2.66, 1.49, 26.49], [-6.08, 4.26, 26.63]], "largest_force_eV_per_A": 0.025}, "notes_on_the_results": {"warnings": ["r²SCAN all but closes Sc₂Te₃'s gap, so its edges are less sure.", "The joined cell has rearranged, moving an atom of Cu in CuI by 1.9 Å, and another search could end elsewhere.", "Alone, the slab of CuI has rearranged, moving an atom of Cu by 1.4 Å, much as in the joined cell. Its bare levels are that slab's, and the work is measured against it."]}, "run_times": ["structure search with the learned potential PET-MAD and D3 (228 atoms): 373 s on 16 vCPUs (AMD EPYC).", "r²SCAN+rVV10 potentials and edges of a bulk crystal in our DFT code, 2 runs (4 to 20 atoms): 6 to 26 s each on 16 vCPUs (AMD EPYC, Intel Xeon).", "HSE06 band edges of a bulk crystal in our DFT code (4 atoms): 8 s on 16 vCPUs (AMD EPYC).", "HSE06 band edges of a bulk crystal in our DFT code (20 atoms): 36 s on 60 vCPUs (AMD EPYC).", "r²SCAN+rVV10 relaxation of a slab in our DFT code (228 atoms): 673 s on 60 vCPUs (Intel Xeon).", "r²SCAN+rVV10 single point of a slab in our DFT code (228 atoms): 440 s on 60 vCPUs (Intel Xeon).", "r²SCAN+rVV10 relaxation of a slab in our DFT code, 2 runs (108 to 120 atoms): 102 to 112 s each on 16 vCPUs (AMD EPYC, Intel Xeon).", "r²SCAN+rVV10 single point of a slab in our DFT code, 2 runs (108 to 120 atoms): 169 to 332 s each on 16 vCPUs (Intel Xeon).", "r²SCAN+rVV10 relaxation of a slab in our DFT code, with no result as it stopped with an error, 2 runs: 464 to 496 s each on 16 vCPUs (Intel Xeon)."]}